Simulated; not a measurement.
{"material": "I4/mmm NbPd₃(001) on F-43m AlAs(110)", "family": "metals on semiconductors and insulators", "design": {"substrate": "AlAs", "film": "NbPd3", "fit": 1}, "method": "One abrupt interface between two stoichiometric slabs in vacuum, at 0 K, with the film strained to the substrate. Indices are on the axes of each space group's standard setting. Each crystal was relaxed beforehand in r²SCAN+rVV10 in VASP. The learned potential PET-MAD ranked its faces and endings, and with D3 chose the arrangement, and but for magnetic metals and some other magnets set the film's thinning and inner displacements and each slab's far face, which DFT holds as they are. r²SCAN+rVV10 in our DFT code (PAW, 480 eV, dipole correction) relaxed up to 6 Å on each side of the interface, and the same atoms of each slab alone, for up to three pairs of endings. The values are those of the pair with the highest work of separation less the cost of its two cuts, which is the potential's less what the bare slabs gain in DFT. Band edges are those of the unstrained bulk crystals in HSE06, plus any spin–orbit shift from r²SCAN in VASP, lined up by the atoms' potentials in each slab's middle, and followed to the interface along any field there.", "check_against_measurements": {"summary": "The barriers were compared with published measurements on 249 pairs, whatever face was measured and with a pair's two barriers related by its measured gap, and were 0.45 eV off for electrons and 0.53 for holes (root mean square), with the largest misses on wide gaps. Their differences between two substrates under one metal beat predicting none, though for electrons only narrowly without the gaps of over 5 eV, but those between two metals on one substrate didn't: they were 0.44 eV off against 0.38, though 70% of those measured at 0.2 eV or more had the right sign. The works were compared with those of 62 pairs, mostly from liquid drops on ceramics or glass and then raised by 28% (the median by which the solid metals' calculated surface energies exceed their liquids' measured surface tensions), and were 0.76 J/m² too high on average, most of all on nitrides, SiC and diamond, and their differences were worse than predicting none (1.04 against 0.54 J/m²). The dipole is unchecked. Where two metals' barriers were calculated to differ by 0.65 eV or more, the measured difference was typically a third of that, so a ranking of metals is the calculation's, and may not hold in real contacts. The 25 electron barriers that were calculated at 0.6 eV or less, with 1.5 eV or more for holes, were 0.5 eV too low on average. About a fifth of the library was added after this comparison: most of its magnets, ordered alloys and semimetals, every crystal of over 24 atoms, and those with Pr, Nd or a noble gas. Eleven electron barriers with those metals, seven of them Cr's, were then 0.77 eV off, or 0.43 without Cr on BN, which was 2.2 eV too low. Three more were stopped unfinished.", "properties": {"electron barrier": {"bar": "missed, with an error in a change of substrate of 0.63 eV, against a bar of 0.40 and 1.31 for predicting no change", "least_change_taken_as_resolved": "0.65 eV"}, "hole barrier": {"bar": "missed, with an error in a change of substrate of 0.80 eV, against a bar of 0.40 and 1.71 for predicting no change", "least_change_taken_as_resolved": "0.8 eV"}}, "failed": {"a barrier's change between two metals on one substrate": "an error of 0.44 eV, against a bar of 0.40 and 0.38 for predicting no change", "work of separation": "an error in a change of 1.04 J/m², against a bar of 0.45 and 0.54 for predicting no change"}}, "known_limit": "Against measurements of liquid metals on crystals with a gap, this method's works of separation did worse than predicting no change. They are those of ideal, clean faces, and can be many times the measured ones, above all on diamond, SiC and nitrides. Our DFT code often warns that a k-mesh, which is shifted off Γ, lacks the crystal's symmetry. For 107 bulk crystals with that warning, the HSE06 gaps were within 0.1 eV of VASP's. Its effect on the slabs is untested.", "warnings": ["Nothing tests how far the two crystals would react in time, or whether this interface could be grown. Other faces, endings or oxygen contents can give very different values."], "substrate": {"formula": "AlAs", "space_group": "F-43m", "lattice_lengths_A": [5.667, 5.667, 5.667], "face": "(110)", "cells_in_the_ending": 1, "outer_planes_before_relaxing": "AlAs, AlAs at 2.0 Å", "on_the_relaxed_bare_face": "each element's outermost atom lies at a depth of 0.0 Å for As and 0.7 Å for Al", "hse06_gap_eV": 1.98, "r2scan_rvv10_gap_without_spin_orbit_coupling_eV": 1.76, "spin_orbit_coupling_included": true, "bare_ionisation_energy_eV": 5.74, "bare_electron_affinity_eV": 3.76}, "film": {"formula": "NbPd3", "space_group": "I4/mmm", "lattice_lengths_A": [3.896, 3.896, 7.995], "face": "(001)", "cells_in_the_ending": 1, "outer_planes_before_relaxing": "NbPd, Pd₂ at 2.0 Å", "on_the_relaxed_bare_face": "each element's outermost atom lies at a depth of 0.0 Å for Pd and 0.1 Å for Nb", "note": "The lattice lengths are the unstrained crystal's, and the bare levels the strained film's.", "bare_work_function_eV": 4.81}, "fit": "3 cells of NbPd₃(001) on 2 of AlAs(110), with [100] along [1-10], in 45.4 Å² and 72 atoms; the film is strained by +2.9% and −3.0% in the plane and +0.4% along its normal", "values": {"electron_barrier_eV": 0.51, "hole_barrier_eV": 1.47, "work_of_separation_J_per_m2": 2.57, "shortest_distance_across_A": 2.36, "interface_dipole_eV": 0.54}, "standard_errors": {}, "definitions": {"electron_barrier_eV": "The substrate's conduction edge less the Fermi level.", "hole_barrier_eV": "The Fermi level less the substrate's valence edge.", "work_of_separation_J_per_m2": "The energy to part the interface into two relaxed slabs, with the film still strained.", "shortest_distance_across_A": "The shortest distance between an atom of the substrate and one of the film.", "interface_dipole_eV": "How far joining raises the film's levels against the substrate's, from where a common vacuum level puts them."}, "search": ["the learned potential PET-MAD, with D3's dispersion, relaxed 32 placings of 2 pairs of endings, and has a work of separation of 2.64 J/m² for this one", "AlAs ends, before relaxing and in one cell of its face, in AlAs, AlAs at 2.0 Å", "NbPd₃ ends, before relaxing and in one cell of its face, in NbPd, Pd₂ at 2.0 Å"], "other_endings": ["in the same DFT with NbPd₃ ending in Pd₂, NbPd at 2.0 Å, which ranks 0.45 J/m² behind: electron barrier 1.01 eV, hole barrier 0.97 eV, dipole −0.38 eV and work of separation 2.12 J/m², with a bare work function of 4.40 eV for NbPd₃ and Pd–Al nearest across (its joined cell's furthest atom, of Al, moved 0.85 Å)"], "bonding": "shortest distance across 2.36 Å (Pd–Al, the film's atom first); contacts within 1.17 times their covalent radii and 0.7 Å of both atoms' shortest: Pd–Al 6.6 per nm² at 2.36–2.53 Å, Nb–As 6.6 per nm² at 2.49–2.91 Å, Pd–As 8.8 per nm² at 2.59–2.85 Å, Nb–Al 8.8 per nm² at 2.85–3.05 Å", "structure": {"cell_A": [[4.007, 0.0, 0.0], [0.0, 11.334, 0.0], [0.0, 0.0, 43.2]], "symbols": "Al As Al As Al As Al As Al As Al As Al As Al As Al As Al As Al As Al As Al As Al As Al As Al As Al As Al As Pd Pd Nb Pd Pd Pd Nb Pd Pd Pd Nb Pd Pd Pd Nb Pd Pd Pd Nb Pd Pd Pd Nb Pd Pd Pd Nb Pd Pd Pd Nb Pd Pd Pd Nb Pd", "substrate_atoms": 36, "positions_from_the_learned_potential_A": [[4.0, 10.91, 8.16], [2.0, 4.08, 7.48], [2.0, 2.85, 9.6], [4.01, 1.43, 9.71], [0.0, 11.32, 11.71], [2.0, 4.22, 11.67], [2.0, 2.83, 13.7], [0.0, 1.42, 13.7], [0.0, 0.0, 15.7], [2.0, 4.25, 15.7], [2.0, 2.83, 17.7], [0.0, 1.42, 17.7], [4.0, 0.09, 19.74], [2.01, 4.18, 19.76], [2.0, 2.88, 21.86], [4.0, 1.42, 21.85], [4.0, 11.21, 23.82], [2.0, 4.46, 23.91], [4.0, 5.24, 8.16], [2.0, 9.75, 7.48], [2.0, 8.52, 9.6], [4.01, 7.09, 9.71], [0.0, 5.65, 11.71], [2.0, 9.89, 11.67], [2.0, 8.5, 13.7], [0.0, 7.08, 13.7], [0.0, 5.67, 15.7], [2.0, 9.92, 15.7], [2.0, 8.5, 17.7], [0.0, 7.08, 17.7], [0.0, 5.57, 19.62], [2.0, 10.02, 19.68], [2.0, 8.44, 21.48], [0.0, 7.06, 21.51], [0.0, 6.36, 23.83], [1.99, 9.45, 23.71], [0.0, 6.62, 35.72], [2.0, 4.73, 35.72], [2.0, 6.62, 33.86], [4.0, 4.73, 33.84], [2.0, 4.73, 31.84], [4.01, 6.62, 31.82], [4.0, 4.76, 29.83], [2.0, 6.62, 29.79], [0.0, 6.61, 27.74], [2.01, 4.74, 27.76], [2.0, 6.61, 25.84], [4.0, 4.53, 25.53], [0.0, 2.84, 35.72], [2.0, 0.95, 35.72], [2.0, 2.84, 33.86], [4.0, 0.95, 33.84], [2.0, 0.95, 31.84], [4.01, 2.84, 31.82], [4.01, 0.94, 29.87], [2.0, 2.89, 29.85], [0.0, 2.89, 27.87], [2.0, 0.96, 27.97], [2.0, 2.72, 25.94], [4.0, 0.98, 25.94], [0.0, 10.4, 35.72], [2.0, 8.51, 35.72], [2.0, 10.4, 33.86], [4.0, 8.51, 33.84], [2.0, 8.5, 31.84], [4.01, 10.39, 31.82], [4.01, 8.48, 29.83], [2.0, 10.35, 29.85], [4.01, 10.33, 27.84], [2.01, 8.5, 27.74], [2.0, 10.52, 25.96], [4.01, 8.38, 25.29]], "relaxed_positions_A": [[4.0, 10.91, 8.16], [2.0, 4.08, 7.48], [2.0, 2.85, 9.6], [4.01, 1.43, 9.71], [0.0, 11.32, 11.71], [2.0, 4.22, 11.67], [2.0, 2.83, 13.7], [0.0, 1.42, 13.7], [0.0, 0.0, 15.7], [2.0, 4.25, 15.7], [2.0, 2.83, 17.7], [0.0, 1.42, 17.7], [4.01, 0.09, 19.75], [2.0, 4.18, 19.75], [2.0, 2.91, 21.89], [4.01, 1.44, 21.83], [4.01, 11.26, 23.79], [2.0, 4.41, 23.98], [4.0, 5.24, 8.16], [2.0, 9.75, 7.48], [2.0, 8.52, 9.6], [4.01, 7.09, 9.71], [0.0, 5.65, 11.71], [2.0, 9.89, 11.67], [2.0, 8.5, 13.7], [0.0, 7.08, 13.7], [0.0, 5.67, 15.7], [2.0, 9.92, 15.7], [2.0, 8.5, 17.7], [0.0, 7.08, 17.7], [-0.0, 5.58, 19.64], [2.0, 10.0, 19.67], [2.0, 8.43, 21.52], [-0.0, 7.05, 21.54], [-0.0, 6.35, 23.85], [2.0, 9.48, 23.73], [0.0, 6.6, 35.74], [2.0, 4.71, 35.73], [2.0, 6.6, 33.87], [4.0, 4.71, 33.86], [2.0, 4.71, 31.85], [4.01, 6.6, 31.83], [4.01, 4.74, 29.85], [2.0, 6.6, 29.81], [-0.0, 6.59, 27.79], [2.0, 4.7, 27.76], [2.0, 6.62, 25.87], [4.01, 4.56, 25.62], [0.0, 2.82, 35.74], [2.0, 0.93, 35.73], [2.0, 2.82, 33.87], [4.0, 0.93, 33.86], [2.0, 0.93, 31.85], [4.01, 2.82, 31.83], [4.01, 0.92, 29.9], [2.0, 2.87, 29.87], [-0.0, 2.84, 27.89], [2.0, 0.93, 28.0], [2.0, 2.68, 25.97], [4.01, 0.97, 25.9], [0.0, 10.38, 35.74], [2.0, 8.49, 35.73], [2.0, 10.38, 33.87], [4.0, 8.49, 33.86], [2.0, 8.49, 31.85], [4.01, 10.37, 31.83], [4.01, 8.46, 29.84], [2.0, 10.32, 29.87], [4.01, 10.33, 27.85], [2.0, 8.49, 27.75], [2.0, 10.56, 25.97], [4.01, 8.35, 25.4]], "largest_force_eV_per_A": 0.043}, "run_times": ["structure search with the learned potential PET-MAD and D3 (72 atoms): 231 s on 16 vCPUs (AMD EPYC).", "r²SCAN+rVV10 potentials and edges of a bulk crystal in our DFT code (2 atoms): 4 s on 16 vCPUs (AMD EPYC).", "HSE06 band edges of a bulk crystal in our DFT code (2 atoms): 6 s on 16 vCPUs (AMD EPYC).", "r²SCAN+rVV10 relaxation of a slab in our DFT code, 5 runs (36 to 72 atoms): 17 to 213 s each on 16 vCPUs (AMD EPYC, Intel Xeon).", "r²SCAN+rVV10 single point of a slab in our DFT code, 5 runs (36 to 72 atoms): 36 to 302 s each on 16 vCPUs (Intel Xeon)."]}